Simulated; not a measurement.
{"reaction": "Nb(N(CH3)2)5 + SiH2Cl2 → Nb(N(CH3)2)4(SiHCl2) + HN(CH3)2", "what": "Silylation in the gas: the SiHCl2 of SiH2Cl2 takes the place of N(CH3)2 on Nb, and that leaves with its H.", "about": "One reaction of two uncharged molecules in the gas. The first is a precursor for atomic layer or chemical vapour deposition, a fragment of one or the product of its earlier exchanges, and the other a co-reactant, etchant, by-product or radical that it may meet. Such reactions run where doses overlap, and are only analogues of those on a surface. The reaction was listed by rule, so the same pair may react faster in another way, and its molecules may never have been made. Each is taken as a monomer, though some, such as BH3 and many of Al's, dimerise. Formulas show which atoms are joined, and no multiple bonds.", "method": {"program": "PySCF 2.15.1, in Gaussian basis sets with density fitting. Elements beyond Kr have scalar-relativistic core potentials, and lighter ones no relativity.", "search": "The learned potential OrbMol-v2 searched each molecule's shapes, conformers and spins. It sought the path from random guesses with the bonds half made, and by drawing the free molecules together, and followed each saddle down on both sides. Isomers of one complex are taken to interconvert freely.", "structures": "The lowest few forms of each molecule and the lowest path's saddles were relaxed in ωB97X-D3(BJ), in def2-TZVP with def2-SVP on C and H. So were that path's intermediates, and the reactants' complex and the deepest one where the potential binds them by over 34 kJ/mol, in one whole spin. That functional also gave the harmonic vibrations (by finite differences), the dipoles, the Mayer bond orders and the Hirshfeld charges, whose free atoms are spherical, spin-restricted Hartree–Fock ones.", "energies": "Single points on those structures in def2-TZVPD, with no counterpoise correction. ωB97M-V is the main method, and each molecule has the spin that is lowest in it. Open shells are unrestricted, and so is a singlet saddle, pair's complex or molecule with a partly filled d shell, where ωB97X-D3(BJ) finds that lower. Those states were tested for stability only in that functional, from which the others start. The d⁰ molecules of Cr, Ru and Os were tested too, unless a doubt says otherwise, but are taken as open shells only where all four functionals prefer that by 8 kJ/mol or more, since exact exchange favours it. Other singlet molecules are restricted and untested. r²SCAN has no exact exchange, and usually puts barriers too low. Spin–orbit coupling is left out, but for the levels of free O, OH and halogen atoms, which are from separate first-order PBE0 runs in our DFT code.", "thermal_terms": "Ideal gases at 1 bar, of rigid rotors with unscaled harmonic vibrations, each in one conformer. The entropy of modes under about 100 cm⁻¹ is damped by Grimme's formula. All the methods share these terms.", "rates": "Transition-state theory from the free reactants over each saddle, with Eckart's tunnelling. That is in series with their meeting, as hard spheres 5 Å across, and with the products' parting, by detailed balance with such a meeting (or for a single product, with its falling apart at kT/h). They're forward rates, in the limit of high pressure, with any complex in a steady state. An error of 10 kJ/mol changes one eightfold at 300 °C. The shared entropies' error can be tenfold too, and isn't in the spread."}, "known_errors": ["Against measurements on small molecules, ωB97M-V missed three of our five marks. Its reaction enthalpies are off by 7 kJ/mol on average (8%) in 27 cases with no transition metal, which passed, and by 20 (24%) in 14 with one, which missed. Its 16 rates of abstraction are off threefold on average, which passed. Its 12 other rates are off twentyfold, and their changes between like cases by 106%, which missed. The worst are its only two of transition metals: Ti(NMe2)4 with NH3 is ten million times too slow, for no known reason, and Fe(CO)4 with H2, which changes spin, 20,000 times too fast. Its 20 activation energies are off by 7 kJ/mol (42%), which missed. In that order CCSD(T), which lacks that Ti case, is off by 6%, 16%, elevenfold, eightfold and 21%. Four more cases have no calculated rate. Nearly all the rates are of silanes and germanes, and none is of Mo, W, Ru, Rh or Ir, nor of an exchange between centres, a silylation, an addition to an oxo or a transfer of O.", "In 47 random cases with a rate, most of them small, a separate search from other random starts gave one over ten times higher in 1 (2%), by 300,000 times, and over ten times lower in 2.", "DFT refines only the potential's lowest saddle for a stage, unless that fails. "], "molecules": {"Nb(N(CH3)2)5": {"spin": "singlet", "reacting_bonds": ["Nb–N 2.03 Å, order 0.93"], "charges_e": ["Nb +0.85"], "dipole_D": 0.55, "symmetry_number": 2}, "SiH2Cl2": {"spin": "singlet", "reacting_bonds": ["H–Si 1.47 Å, order 0.94"], "dipole_D": 1.23, "symmetry_number": 2}, "Nb(N(CH3)2)4(SiHCl2)": {"spin": "singlet", "reacting_bonds": ["Nb–Si 2.61 Å, order 0.90"], "charges_e": ["Nb +0.72"], "dipole_D": 5.35, "symmetry_number": 1}, "HN(CH3)2": {"spin": "singlet", "reacting_bonds": ["H–N 1.01 Å, order 0.98"], "dipole_D": 1.07, "symmetry_number": 1}}, "reaction_enthalpy_at_298_K_kJ_mol": {"ωB97M-V": 29.3, "PW6B95-D3(BJ)": 23.6, "PBE0-D3(BJ)": 17.0, "r²SCAN-D4": 35.0, "range": "18.0 kJ/mol, 69% of their mean size", "signs": "agree"}, "of_which_zero_point_kJ_mol": 9.2, "reaction_entropy_at_298_K_J_mol_K": 13.8, "ωB97M-V_reaction_free_energy_at_1_bar_kJ_mol": {"100 °C": 24.8, "200 °C": 24.5, "300 °C": 24.3, "400 °C": 24.2}, "paths": [{"whole_spin": "singlet", "tries": 272, "path": "The lowest found. A lower one may exist.", "stages": [{"saddle_between": "the reactants' complex and an intermediate that of the reacting bonds has only the old Nb–N and the new H–N, by descents in DFT", "imaginary_mode_cm-1": "1445i", "enthalpy_over_the_free_reactants_at_298_K_kJ_mol": {"ωB97M-V": 55.9, "PW6B95-D3(BJ)": 54.3, "PBE0-D3(BJ)": 34.1, "r²SCAN-D4": 41.8, "range": "21.8 kJ/mol, 47% of their mean size", "signs": "agree"}, "of_which_zero_point_kJ_mol": -5.3, "entropy_at_298_K_J_mol_K": -157.5, "parting": ["Nb–N 2.22 Å, order 0.55", "H–Si 1.79 Å, order 0.80"], "forming": ["Nb–Si 4.85 Å, order 0.00", "H–N 1.38 Å, order 0.26"], "charge_on_the_first_reactants_atoms_e": 0.32, "structure_Å": "Nb 0.00 0.00 0.00; C -1.48 -2.55 -1.20; H -2.21 -2.32 -0.42; H -1.06 -3.56 -0.99; H -2.01 -2.62 -2.17; N -0.44 -1.54 -1.24; C 0.51 -1.83 -2.31; H 1.30 -1.07 -2.35; H 1.00 -2.81 -2.16; H 0.01 -1.86 -3.30; C 2.88 -0.21 0.96; H 3.24 -0.38 2.00; H 3.66 -0.60 0.27; H 2.82 0.87 0.81; N 1.60 -0.86 0.74; C 1.66 -2.29 1.00; H 2.42 -2.78 0.37; H 1.92 -2.49 2.05; H 0.69 -2.77 0.79; C -2.95 0.23 0.40; H -2.77 0.92 -0.44; H -3.49 0.80 1.18; H -3.63 -0.57 0.04; N -1.71 -0.30 0.91; C -1.85 -1.17 2.05; H -2.47 -2.06 1.82; H -0.86 -1.53 2.39; H -2.32 -0.65 2.91; C 1.38 2.07 -1.68; H 1.80 1.93 -2.69; H 2.16 1.81 -0.95; H 1.15 3.14 -1.55; N 0.20 1.23 -1.50; C -0.78 1.39 -2.55; H -1.59 0.65 -2.44; H -1.23 2.40 -2.55; H -0.32 1.23 -3.55; C 0.51 1.40 2.76; H -0.48 1.17 3.19; H 0.93 2.25 3.32; H 1.16 0.53 2.91; N 0.41 1.72 1.34; C -0.56 2.80 1.17; H -1.55 2.52 1.57; H -0.23 3.72 1.70; H -0.68 3.06 0.11; Cl 2.13 5.40 0.06; Si 2.80 3.77 1.20; H 1.54 2.49 1.21; H 3.39 4.45 2.40; Cl 4.54 3.12 0.19"}, {"imaginary_mode_cm-1": "44i", "enthalpy_over_the_free_reactants_at_298_K_kJ_mol": {"ωB97M-V": 52.6, "PW6B95-D3(BJ)": 45.0, "PBE0-D3(BJ)": 43.7, "r²SCAN-D4": 64.2, "range": "20.5 kJ/mol, 40% of their mean size", "signs": "agree"}, "of_which_zero_point_kJ_mol": 16.5, "entropy_at_298_K_J_mol_K": -177.3, "parting": ["Nb–N 2.40 Å, order 0.38", "H–Si 2.52 Å, order 0.03"], "forming": ["Nb–Si 3.97 Å, order 0.19", "H–N 1.03 Å, order 0.86"], "charge_on_the_first_reactants_atoms_e": 0.54, "structure_Å": "Nb 0.00 0.00 0.00; C -0.83 -1.79 -2.74; H -1.71 -1.16 -2.59; H -1.16 -2.79 -3.07; H -0.21 -1.34 -3.53; N -0.05 -1.88 -1.49; C 1.14 -2.73 -1.68; H 1.58 -2.93 -0.69; H 0.87 -3.69 -2.15; H 1.88 -2.22 -2.32; C 1.78 -1.03 2.17; H 2.13 -2.08 2.25; H 2.47 -0.37 2.72; H 0.80 -1.00 2.67; N 1.67 -0.63 0.79; C 2.93 -0.59 0.09; H 3.64 0.10 0.59; H 3.40 -1.59 0.06; H 2.81 -0.24 -0.95; C -2.94 -0.08 -0.39; H -2.59 0.40 -1.31; H -3.65 0.61 0.11; H -3.49 -1.00 -0.66; N -1.83 -0.41 0.49; C -2.26 -0.91 1.79; H -2.81 -1.85 1.67; H -1.39 -1.11 2.43; H -2.90 -0.16 2.29; C -0.49 2.38 -1.75; H 0.24 3.20 -1.61; H -1.28 2.50 -1.00; H -0.95 2.51 -2.75; N 0.15 1.08 -1.65; C 1.10 0.86 -2.73; H 1.55 -0.14 -2.66; H 0.61 0.94 -3.71; H 1.91 1.61 -2.70; C -1.18 2.32 1.71; H -1.23 3.34 1.27; H -1.13 2.45 2.81; H -2.11 1.80 1.47; N -0.02 1.59 1.22; C 1.19 2.33 1.54; H 1.19 3.33 1.07; H 1.28 2.48 2.63; H 2.08 1.79 1.19; Cl -1.46 -4.01 3.19; Si -0.48 -3.72 1.30; H 0.02 -5.15 1.15; H -0.65 -2.40 -0.84; Cl -2.17 -3.99 -0.11"}], "lowest_complexes_found": [{"what": "the products' complex", "enthalpy_over_the_free_reactants_at_298_K_kJ_mol": {"ωB97M-V": -15.1, "PW6B95-D3(BJ)": -25.2, "PBE0-D3(BJ)": -16.5, "r²SCAN-D4": 1.2, "range": "26.4 kJ/mol, 182% of their mean size", "signs": "too near zero to tell"}, "entropy_at_298_K_J_mol_K": -197.4, "parting": ["Nb–N 2.55 Å, order 0.27", "H–Si 2.86 Å, order 0.00"], "forming": ["Nb–Si 2.72 Å, order 0.76", "H–N 1.02 Å, order 0.92"], "charge_on_the_first_reactants_atoms_e": 0.2}, {"what": "an intermediate that of the reacting bonds has only the old Nb–N and the new H–N", "enthalpy_over_the_free_reactants_at_298_K_kJ_mol": {"ωB97M-V": 41.0, "PW6B95-D3(BJ)": 33.2, "PBE0-D3(BJ)": 43.8, "r²SCAN-D4": 55.0, "range": "21.8 kJ/mol, 50% of their mean size", "signs": "agree"}, "entropy_at_298_K_J_mol_K": -192.3, "parting": ["Nb–N 2.38 Å, order 0.38", "H–Si 2.41 Å, order 0.18"], "forming": ["Nb–Si 4.34 Å, order 0.04", "H–N 1.03 Å, order 0.88"], "other_bonds_between_the_two": ["Nb–Cl 2.74 Å, order 0.60"], "charge_on_the_first_reactants_atoms_e": 0.36}]}], "rates": {"°C": [100, 200, 300, 400], "log10_rate_constant_cm3_per_molecule_and_s": {"ωB97M-V": [-23.2, -21.6, -20.6, -19.8], "PW6B95-D3(BJ)": [-22.3, -20.9, -20.0, -19.3], "PBE0-D3(BJ)": [-21.9, -20.6, -19.7, -19.1], "r²SCAN-D4": [-24.8, -22.8, -21.6, -20.6], "range": [2.9, 2.2, 1.9, 1.5]}, "ωB97M-V_log10_chance_per_collision": [-13.6, -12.1, -11.0, -10.3], "ωB97M-V_limited_at_300_°C_by": "a saddle", "ωB97M-V_tunnelling_factor_at_the_highest_saddle": [3.9, 2.3, 1.8, 1.5]}, "run_times": ["search over shapes, conformers and spins, with the learned potential OrbMol-v2, 2 runs (41 to 46 atoms): 304 to 586 s each on 16 vCPUs (AMD EPYC).", "ωB97X-D3(BJ) relaxations and vibrations, and single points in four functionals, in PySCF, 2 runs (41 to 46 atoms): 6,628 to 16,788 s each on 32 vCPUs (AMD EPYC, Intel Xeon).", "search over shapes, conformers and spins, with the learned potential OrbMol-v2, 2 runs (5 to 10 atoms): 13 to 25 s each on 4 vCPUs (AMD EPYC, Intel Xeon).", "ωB97X-D3(BJ) relaxations and vibrations, and single points in four functionals, in PySCF, 2 runs (5 to 10 atoms): 66 to 95 s each on 4 vCPUs (AMD EPYC).", "search for a reaction's path, with the learned potential OrbMol-v2 (51 atoms): 8,538 s on 16 vCPUs (AMD EPYC).", "ωB97X-D3(BJ) saddle search and vibrations, and single points in four functionals, in PySCF, 2 runs (51 atoms): 24,287 to 48,028 s each on 32 vCPUs (AMD EPYC, Intel Xeon).", "ωB97X-D3(BJ) relaxation of a complex, its vibrations, and single points in four functionals, in PySCF, 2 runs (51 atoms): 22,133 to 26,053 s each on 32 vCPUs (AMD EPYC).", "search for a reaction's path, with the learned potential OrbMol-v2 (51 atoms): 5,231 s on 32 vCPUs (AMD EPYC)."]}